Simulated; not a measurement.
{"reaction": "RhCl(PF3)2 + (CH3)2NNH2 → Rh(CH3N(CH3)NH)(PF3)2 + HCl", "what": "Protolysis in the gas: the CH3N(CH3)NH of (CH3)2NNH2 takes the place of Cl on Rh, and that leaves with its H.", "about": "One reaction of two uncharged molecules in the gas. The first is a precursor for atomic layer or chemical vapour deposition, a fragment of one or the product of its earlier exchanges, and the other a co-reactant, etchant, by-product or radical that it may meet. Such reactions run where doses overlap, and are only analogues of those on a surface. The reaction was listed by rule, so the same pair may react faster in another way, and its molecules may never have been made. Each is taken as a monomer, though some, such as BH3 and many of Al's, dimerise. Formulas show which atoms are joined, and no multiple bonds.", "method": {"program": "PySCF 2.15.1, in Gaussian basis sets with density fitting. Elements beyond Kr have scalar-relativistic core potentials, and lighter ones no relativity.", "search": "The learned potential OrbMol-v2 searched each molecule's shapes, conformers and spins. It sought the path from random guesses with the bonds half made, and by drawing the free molecules together, and followed each saddle down on both sides. Isomers of one complex are taken to interconvert freely.", "structures": "The lowest few forms of each molecule and the lowest path's saddles were relaxed in ωB97X-D3(BJ), in def2-TZVP with def2-SVP on C and H. So were that path's intermediates, and the reactants' complex and the deepest one where the potential binds them by over 34 kJ/mol, in one whole spin. That functional also gave the harmonic vibrations (by finite differences), the dipoles, the Mayer bond orders and the Hirshfeld charges, whose free atoms are spherical, spin-restricted Hartree–Fock ones.", "energies": "Single points on those structures in def2-TZVPD, with no counterpoise correction. ωB97M-V is the main method, and each molecule has the spin that is lowest in it. Open shells are unrestricted, and so is a singlet saddle, pair's complex or molecule with a partly filled d shell, where ωB97X-D3(BJ) finds that lower. Those states were tested for stability only in that functional, from which the others start. The d⁰ molecules of Cr, Ru and Os were tested too, unless a doubt says otherwise, but are taken as open shells only where all four functionals prefer that by 8 kJ/mol or more, since exact exchange favours it. Other singlet molecules are restricted and untested. r²SCAN has no exact exchange, and usually puts barriers too low. Spin–orbit coupling is left out, but for the levels of free O, OH and halogen atoms, which are from separate first-order PBE0 runs in our DFT code.", "thermal_terms": "Ideal gases at 1 bar, of rigid rotors with unscaled harmonic vibrations, each in one conformer. The entropy of modes under about 100 cm⁻¹ is damped by Grimme's formula. All the methods share these terms.", "rates": "Transition-state theory from the free reactants over each saddle, with Eckart's tunnelling. That is in series with their meeting, as hard spheres 5 Å across, and with the products' parting, by detailed balance with such a meeting (or for a single product, with its falling apart at kT/h). They're forward rates, in the limit of high pressure, with any complex in a steady state. An error of 10 kJ/mol changes one eightfold at 300 °C. The shared entropies' error can be tenfold too, and isn't in the spread."}, "known_errors": ["Against measurements on small molecules, ωB97M-V missed three of our five marks. Its reaction enthalpies are off by 7 kJ/mol on average (8%) in 27 cases with no transition metal, which passed, and by 20 (24%) in 14 with one, which missed. Its 16 rates of abstraction are off threefold on average, which passed. Its 12 other rates are off twentyfold, and their changes between like cases by 106%, which missed. The worst are its only two of transition metals: Ti(NMe2)4 with NH3 is ten million times too slow, for no known reason, and Fe(CO)4 with H2, which changes spin, 20,000 times too fast. Its 20 activation energies are off by 7 kJ/mol (42%), which missed. In that order CCSD(T), which lacks that Ti case, is off by 6%, 16%, elevenfold, eightfold and 21%. Four more cases have no calculated rate. Nearly all the rates are of silanes and germanes, and none is of Mo, W, Ru, Rh or Ir, nor of an exchange between centres, a silylation, an addition to an oxo or a transfer of O.", "In 47 random cases with a rate, most of them small, a separate search from other random starts gave one over ten times higher in 1 (2%), by 300,000 times, and over ten times lower in 2.", "DFT refines only the potential's lowest saddle for a stage, unless that fails. "], "molecules": {"RhCl(PF3)2": {"spin": "singlet", "reacting_bonds": ["Rh–Cl 2.26 Å, order 0.86"], "charges_e": ["Rh +0.13"], "dipole_D": 2.99, "symmetry_number": 1}, "(CH3)2NNH2": {"spin": "singlet", "reacting_bonds": ["H–N 1.01 Å, order 0.99"], "dipole_D": 1.7, "symmetry_number": 1}, "Rh(CH3N(CH3)NH)(PF3)2": {"spin": "singlet", "reacting_bonds": ["Rh–N 2.02 Å, order 0.76; summed over that group's 2 donor atoms, 1.23"], "charges_e": ["Rh +0.05"], "dipole_D": 4.96, "symmetry_number": 1}, "HCl": {"spin": "singlet", "reacting_bonds": ["H–Cl 1.28 Å, order 0.99"], "dipole_D": 1.26, "symmetry_number": 1}}, "reaction_enthalpy_at_298_K_kJ_mol": {"ωB97M-V": -14.9, "PW6B95-D3(BJ)": -17.0, "PBE0-D3(BJ)": -18.6, "r²SCAN-D4": -27.3, "range": "12.4 kJ/mol, 64% of their mean size", "signs": "agree"}, "of_which_zero_point_kJ_mol": -11.4, "reaction_entropy_at_298_K_J_mol_K": -39.9, "ωB97M-V_reaction_free_energy_at_1_bar_kJ_mol": {"100 °C": 0.4, "200 °C": 4.7, "300 °C": 8.9, "400 °C": 13.0}, "paths": [{"whole_spin": "singlet", "tries": 128, "path": "The lowest found. A lower one may exist.", "stages": [{"saddle_between": "the reactants' complex and the products' complex, by descents in DFT", "imaginary_mode_cm-1": "19i", "enthalpy_over_the_free_reactants_at_298_K_kJ_mol": {"ωB97M-V": -49.5, "PW6B95-D3(BJ)": -47.7, "PBE0-D3(BJ)": -62.0, "r²SCAN-D4": -66.2, "range": "18.5 kJ/mol, 33% of their mean size", "signs": "agree"}, "of_which_zero_point_kJ_mol": -1.4, "entropy_at_298_K_J_mol_K": -200.0, "parting": ["Rh–Cl 3.90 Å, order 0.05", "H–N 1.15 Å, order 0.57"], "forming": ["Rh–N 2.04 Å, order 0.59; summed over that group's 2 donor atoms, 1.03", "H–Cl 1.69 Å, order 0.50"], "charge_on_the_first_reactants_atoms_e": -0.36, "structure_Å": "Rh 0.00 0.00 0.00; Cl 2.22 3.00 1.14; F 1.82 0.49 -2.57; P 0.35 0.39 -2.08; F -0.18 -0.62 -3.16; F -0.21 1.70 -2.70; F -2.97 0.68 -1.06; P -2.08 -0.38 -0.34; F -2.98 -0.62 0.91; F -2.51 -1.63 -1.17; C 0.23 0.91 2.94; H -0.78 0.67 3.31; H 0.24 1.88 2.43; H 0.95 0.93 3.77; N 0.61 -0.14 1.97; C 0.74 -1.47 2.58; H 1.52 -1.45 3.37; H 1.01 -2.20 1.81; H -0.22 -1.75 3.02; N 1.69 0.22 1.13; H 2.44 -0.46 1.15; H 2.00 1.33 1.20"}], "lowest_complexes_found": [{"what": "the reactants' complex", "enthalpy_over_the_free_reactants_at_298_K_kJ_mol": {"ωB97M-V": -161.7, "PW6B95-D3(BJ)": -153.9, "PBE0-D3(BJ)": -158.8, "r²SCAN-D4": -159.9, "range": "7.8 kJ/mol, 5% of their mean size", "signs": "agree"}, "entropy_at_298_K_J_mol_K": -185.4, "parting": ["Rh–Cl 2.33 Å, order 0.74", "H–N 1.03 Å, order 0.92"], "forming": ["Rh–N 2.14 Å, order 0.44", "H–Cl 2.58 Å, order 0.04"], "charge_on_the_first_reactants_atoms_e": -0.25}]}], "rates": {"°C": [100, 200, 300, 400], "log10_rate_constant_cm3_per_molecule_and_s": {"ωB97M-V": [-10.2, -11.4, -12.2, -12.8], "PW6B95-D3(BJ)": [-10.4, -11.6, -12.4, -12.9], "PBE0-D3(BJ)": [-9.6, -10.2, -11.1, -11.8], "r²SCAN-D4": [-9.5, -9.8, -10.7, -11.5], "range": [0.9, 1.8, 1.7, 1.4]}, "ωB97M-V_log10_chance_per_collision": [-0.7, -1.9, -2.8, -3.4], "ωB97M-V_limited_at_300_°C_by": "a saddle", "ωB97M-V_tunnelling_factor_at_the_highest_saddle": [1.0, 1.0, 1.0, 1.0]}, "doubts": ["Some of these results are doubtful; see the notes after them."], "notes_on_the_results": {"doubts": ["Its highest saddle lies below the free reactants in electronic energy, where transition-state theory overstates the rate. No barrier was sought on the way into the complex before it.", "At 100 °C and 1 bar a complex's free energy in ωB97M-V is 92 kJ/mol under both the free reactants' and the products'. So once collisions have cooled it the pair can be held there, and the products may come far more slowly than this rate, which counts only free reactants."]}, "run_times": ["search over shapes, conformers and spins, with the learned potential OrbMol-v2, 4 runs (2 to 20 atoms): 10 to 81 s each on 4 vCPUs (AMD EPYC, Intel Xeon).", "ωB97X-D3(BJ) relaxations and vibrations, and single points in four functionals, in PySCF (10 atoms): 1,721 s on 16 vCPUs (AMD EPYC).", "ωB97X-D3(BJ) relaxations and vibrations, and single points in four functionals, in PySCF, 2 runs (2 to 12 atoms): 8 to 291 s each on 4 vCPUs (AMD EPYC).", "ωB97X-D3(BJ) relaxations and vibrations, and single points in four functionals, in PySCF (20 atoms): 2,226 s on 32 vCPUs (AMD EPYC).", "search for a reaction's path, with the learned potential OrbMol-v2, 2 runs (22 atoms): 714 to 728 s each on 16 vCPUs (AMD EPYC).", "ωB97X-D3(BJ) saddle search and vibrations, and single points in four functionals, in PySCF (22 atoms): 5,493 s on 32 vCPUs (AMD EPYC).", "ωB97X-D3(BJ) relaxation of a complex, its vibrations, and single points in four functionals, in PySCF (22 atoms): 3,559 s on 32 vCPUs (AMD EPYC)."]}